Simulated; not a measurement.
{"material": "P-42₁m BaSe₃(101) on C2/c Bi₂Se₃O₁₀(100)", "family": "junctions of semiconductors and insulators", "design": {"substrate": "Bi2Se3O10", "film": "BaSe3", "fit": 1}, "method": "One abrupt interface between two stoichiometric slabs in vacuum, at 0 K, with the film strained to the substrate. Indices are on the axes of each space group's standard setting. Each crystal was relaxed beforehand in r²SCAN+rVV10 in VASP. The learned potential PET-MAD ranked its faces and endings, and with D3 chose the arrangement, and but for magnetic metals and some other magnets set the film's thinning and inner displacements and each slab's far face, which DFT holds as they are. r²SCAN+rVV10 in our DFT code (PAW, 480 eV, dipole correction) relaxed up to 6 Å on each side of the interface, and the same atoms of each slab alone, for up to three pairs of endings. The values are those of the pair with the highest work of separation less the cost of its two cuts, which is the potential's less what the bare slabs gain in DFT. Band edges are those of the unstrained bulk crystals in HSE06, plus any spin–orbit shift, lined up by the atoms' potentials in each slab's middle, and followed to the interface along any field there. The spin–orbit shifts of Bi₂Se₃O₁₀ are HSE06's own, on that build. They're how far the whole zone's edges move, against the mean potential, when the coupling is turned on. The spin–orbit shifts of BaSe₃ are from r²SCAN in VASP.", "check_against_measurements": {"summary": "The valence offsets were compared with published measurements on 103 pairs, whatever face was measured, and the conduction offsets on 40, many of them derived from measured gaps. They were 0.91 and 0.93 eV off (root mean square). Half of the valence offsets were within 0.38 eV, but 19 missed by over 1 eV, and the worst by 3.9 eV. Sorted afterwards, those with a face that is said to be made neutral by a partly filled plane, or with a warning of a field, did no better than predicting no change, and those with a gap of over 6 eV were about 1.2 eV off. The work and the dipole are unchecked. About a fifth of the library was added after this comparison: most of its magnets, ordered alloys and semimetals, every crystal of over 24 atoms, and those with Pr, Nd or a noble gas.", "properties": {"valence offset": {"bar": "missed, with a mean error in a change of 0.92 eV, against a bar of 0.35 and 1.76 for predicting no change", "least_change_taken_as_resolved": "0.95 eV"}, "conduction offset": {"bar": "missed, with a mean error in a change of 0.70 eV, against a bar of 0.35 and 1.42 for predicting no change", "least_change_taken_as_resolved": "0.95 eV"}}}, "known_limit": "Our DFT code often warns that a k-mesh, which is shifted off Γ, lacks the crystal's symmetry. For 107 bulk crystals with that warning, the HSE06 gaps were within 0.1 eV of VASP's. Its effect on the slabs is untested.", "warnings": ["Only those faces of Bi₂Se₃O₁₀ that have small cells were tried, so it may have one of lower energy.", "Nothing tests how far the two crystals would react in time, or whether this interface could be grown. Other faces, endings or oxygen contents can give very different values."], "caution": "Some of these results are doubtful; see the notes after them.", "substrate": {"formula": "Bi2Se3O10", "space_group": "C2/c", "lattice_lengths_A": [15.754, 7.417, 8.029], "face": "(100)", "cells_in_the_ending": 1, "outer_planes_before_relaxing": "O, SeO at 1.2 Å, O at 1.6 Å, O at 2.7 Å (the cut goes through a plane of Se₂O₄, and leaves it partly filled, with SeO₂)", "on_the_relaxed_bare_face": "each element's outermost atom lies at a depth of 0.0 Å for O, 0.7 Å for Se and 3.1 Å for Bi", "hse06_gap_eV": 4.45, "r2scan_rvv10_gap_without_spin_orbit_coupling_eV": 3.95, "spin_orbit_coupling_included": true, "bare_ionisation_energy_eV": 9.11, "bare_electron_affinity_eV": 4.66}, "film": {"formula": "BaSe3", "space_group": "P-42_1m", "lattice_lengths_A": [7.308, 7.308, 4.229], "face": "(101)", "cells_in_the_ending": 1, "outer_planes_before_relaxing": "Se, Ba at 0.6 Å, Se₂ at 1.3 Å, Se₂ at 1.8 Å", "on_the_relaxed_bare_face": "each element's outermost atom lies at a depth of 0.0 Å for Se and 0.9 Å for Ba", "note": "The lattice lengths are the unstrained crystal's, and the bare levels the strained film's.", "hse06_gap_eV": 1.85, "r2scan_rvv10_gap_without_spin_orbit_coupling_eV": 1.33, "spin_orbit_coupling_included": true, "bare_ionisation_energy_eV": 5.09, "bare_electron_affinity_eV": 3.23}, "fit": "1 cell of BaSe₃(101) on 1 of Bi₂Se₃O₁₀(100), with [010] along [010], in 59.5 Å² and 146 atoms; the film is strained by +1.5% and −4.9% in the plane and +1.2% along its normal", "values": {"valence_offset_eV": 3.83, "conduction_offset_eV": 1.23, "work_of_separation_J_per_m2": 0.46, "shortest_distance_across_A": 2.85, "interface_dipole_eV": -0.19, "alignment": "staggered (type II), with the lower conduction edge in Bi₂Se₃O₁₀ and the higher valence edge in BaSe₃"}, "standard_errors": {}, "definitions": {"valence_offset_eV": "The film's valence edge less the substrate's.", "conduction_offset_eV": "The film's conduction edge less the substrate's.", "work_of_separation_J_per_m2": "The energy to part the interface into two relaxed slabs, with the film still strained.", "shortest_distance_across_A": "The shortest distance between an atom of the substrate and one of the film.", "interface_dipole_eV": "How far joining raises the film's levels against the substrate's, from where a common vacuum level puts them."}, "search": ["the learned potential PET-MAD, with D3's dispersion, relaxed 32 placings, and has a work of separation of 0.64 J/m² for this one", "Bi₂Se₃O₁₀ ends, before relaxing and in one cell of its face, in O, SeO at 1.2 Å, O at 1.6 Å, O at 2.7 Å (the cut goes through a plane of Se₂O₄, and leaves it partly filled, with SeO₂)", "BaSe₃ ends, before relaxing and in one cell of its face, in Se, Ba at 0.6 Å, Se₂ at 1.3 Å, Se₂ at 1.8 Å"], "other_endings": [], "bonding": "shortest distance across 2.85 Å (Ba–O, the film's atom first); contacts within 1.17 times their covalent radii and 0.7 Å of both atoms' shortest: Ba–O 5.0 per nm² at 2.85–3.22 Å", "structure": {"cell_A": [[7.417, 0.0, 0.0], [0.0, 8.029, 0.0], [0.0, 0.0, 64.0]], "symbols": "O O Se O O Se Se O O Bi Bi O O O O O O O O Bi Bi O O Se Se O O O O Se Se O O O O Se Se O O Bi Bi O O O O O O O O Bi Bi O O Se Se O O O O Se Se O O O O Se Se O O Bi Bi O O O O O O O O Bi Bi O O Se Se O O Se O O Se Ba Se Se Se Se Ba Se Se Ba Se Se Se Se Ba Se Se Ba Se Se Se Se Ba Se Se Ba Se Se Se Se Ba Se Se Ba Se Se Se Se Ba Se Se Ba Se Se Se Se Ba Se Se Ba Se Se Se Se Ba Se", "substrate_atoms": 90, "positions_from_the_learned_potential_A": [[2.73, 4.58, 7.48], [4.83, 6.29, 8.0], [4.05, 4.92, 8.33], [5.05, 3.59, 8.55], [3.58, 4.99, 10.01], [0.42, 3.93, 9.89], [6.62, 7.86, 9.93], [0.79, 5.57, 10.14], [6.05, 1.4, 9.77], [2.53, 6.81, 10.83], [4.64, 2.9, 10.73], [1.56, 3.02, 10.77], [5.45, 7.11, 10.94], [0.48, 0.03, 11.13], [6.56, 3.88, 11.1], [2.88, 0.78, 12.4], [4.52, 4.75, 12.58], [2.05, 5.73, 12.62], [5.4, 1.63, 12.65], [0.95, 1.98, 12.72], [6.29, 6.1, 12.78], [2.7, 3.25, 13.4], [4.59, 7.27, 13.59], [3.15, 4.85, 13.63], [4.2, 0.91, 13.59], [0.09, 3.87, 14.05], [7.33, 7.89, 14.05], [1.73, 1.31, 15.17], [5.69, 5.33, 15.17], [0.84, 7.97, 15.43], [6.58, 3.96, 15.43], [5.69, 2.59, 15.69], [1.73, 6.6, 15.69], [7.33, 0.03, 16.8], [0.09, 4.04, 16.8], [4.26, 6.97, 17.22], [3.15, 2.96, 17.22], [4.65, 0.6, 17.27], [2.77, 4.62, 17.27], [6.34, 1.84, 18.08], [1.08, 5.86, 18.08], [5.46, 6.21, 18.18], [1.96, 2.2, 18.18], [4.43, 3.03, 18.43], [2.98, 7.05, 18.43], [6.69, 3.91, 19.69], [0.73, 7.92, 19.69], [5.66, 0.73, 19.94], [1.75, 4.74, 19.94], [4.79, 5.1, 20.04], [2.63, 1.08, 20.04], [6.48, 6.34, 20.85], [0.94, 2.32, 20.85], [6.86, 8.0, 20.91], [0.55, 3.98, 20.91], [3.8, 6.91, 21.32], [3.62, 2.9, 21.32], [5.43, 4.35, 22.44], [1.98, 0.34, 22.44], [4.54, 2.98, 22.69], [2.87, 7.0, 22.69], [1.98, 5.63, 22.95], [5.43, 1.61, 22.95], [3.62, 3.07, 24.07], [3.8, 7.08, 24.07], [0.53, 1.98, 24.48], [6.92, 6.0, 24.48], [0.95, 3.61, 24.58], [6.51, 7.64, 24.5], [2.69, 4.86, 25.27], [4.81, 0.83, 25.26], [1.75, 1.12, 25.35], [5.71, 5.19, 25.41], [0.75, 6.08, 25.74], [6.74, 2.02, 25.79], [2.99, 6.66, 27.26], [4.46, 3.24, 26.76], [1.98, 3.69, 27.13], [5.46, 7.57, 27.01], [1.26, 0.09, 27.22], [6.41, 4.08, 27.21], [3.13, 1.27, 27.61], [5.05, 5.41, 28.48], [3.23, 2.94, 27.99], [4.44, 7.0, 28.25], [0.91, 1.91, 28.91], [5.8, 2.64, 29.13], [6.93, 1.56, 29.74], [6.63, 8.02, 29.46], [7.03, 1.96, 31.33], [6.95, 7.78, 56.52], [1.0, 5.11, 55.54], [4.56, 4.74, 55.09], [2.36, 2.1, 55.12], [6.12, 3.0, 54.73], [0.82, 0.35, 54.63], [4.76, 0.15, 53.98], [3.25, 5.33, 53.21], [6.93, 5.82, 52.69], [1.01, 3.0, 52.08], [4.67, 2.71, 51.41], [2.42, 0.16, 51.31], [6.12, 0.87, 50.96], [0.94, 6.37, 50.87], [4.7, 6.04, 50.22], [3.26, 3.23, 49.57], [6.96, 3.82, 49.02], [0.99, 1.01, 48.38], [4.65, 0.67, 47.72], [2.41, 6.18, 47.62], [6.12, 6.88, 47.26], [0.94, 4.36, 47.17], [4.7, 4.02, 46.51], [3.26, 1.21, 45.87], [6.96, 1.8, 45.32], [0.99, 7.02, 44.67], [4.65, 6.69, 44.02], [2.41, 4.16, 43.92], [6.12, 4.87, 43.55], [0.94, 2.35, 43.46], [4.7, 2.01, 42.81], [3.26, 7.23, 42.17], [6.96, 7.82, 41.61], [0.99, 5.01, 40.97], [4.65, 4.67, 40.31], [2.41, 2.15, 40.22], [6.12, 2.85, 39.85], [0.94, 0.33, 39.76], [4.7, 8.02, 39.1], [3.26, 5.21, 38.46], [6.96, 5.8, 37.91], [0.99, 2.99, 37.26], [4.65, 2.66, 36.61], [2.42, 0.12, 36.53], [6.13, 0.84, 36.21], [0.98, 6.32, 36.08], [4.69, 5.98, 35.4], [3.26, 3.16, 34.76], [7.0, 3.76, 34.28], [0.96, 0.86, 33.47], [4.56, 0.59, 33.02], [2.5, 6.03, 32.79], [6.03, 6.83, 32.54], [1.0, 4.3, 32.44], [4.93, 3.85, 31.68], [3.25, 1.12, 31.14]], "relaxed_positions_A": [[2.73, 4.58, 7.48], [4.83, 6.29, 8.0], [4.05, 4.92, 8.33], [5.05, 3.59, 8.55], [3.58, 4.99, 10.01], [0.42, 3.93, 9.89], [6.62, 7.86, 9.93], [0.79, 5.57, 10.14], [6.05, 1.4, 9.77], [2.53, 6.81, 10.83], [4.64, 2.9, 10.73], [1.56, 3.02, 10.77], [5.45, 7.11, 10.94], [0.48, 0.03, 11.13], [6.56, 3.88, 11.1], [2.88, 0.78, 12.4], [4.52, 4.75, 12.58], [2.05, 5.73, 12.62], [5.4, 1.63, 12.65], [0.95, 1.98, 12.72], [6.29, 6.1, 12.78], [2.7, 3.25, 13.4], [4.59, 7.27, 13.59], [3.15, 4.85, 13.63], [4.2, 0.91, 13.59], [0.09, 3.87, 14.05], [7.33, 7.89, 14.05], [1.73, 1.31, 15.17], [5.69, 5.33, 15.17], [0.84, 7.97, 15.43], [6.58, 3.96, 15.43], [5.69, 2.59, 15.69], [1.73, 6.6, 15.69], [7.33, 0.03, 16.8], [0.09, 4.04, 16.8], [4.26, 6.97, 17.22], [3.15, 2.96, 17.22], [4.65, 0.6, 17.27], [2.77, 4.62, 17.27], [6.34, 1.84, 18.08], [1.08, 5.86, 18.08], [5.46, 6.21, 18.18], [1.96, 2.2, 18.18], [4.43, 3.03, 18.43], [2.98, 7.05, 18.43], [6.69, 3.91, 19.69], [0.73, 7.92, 19.69], [5.66, 0.73, 19.94], [1.75, 4.74, 19.94], [4.79, 5.1, 20.04], [2.63, 1.08, 20.04], [6.48, 6.34, 20.85], [0.94, 2.32, 20.85], [6.86, 8.0, 20.91], [0.55, 3.98, 20.91], [3.8, 6.91, 21.32], [3.62, 2.9, 21.32], [5.43, 4.35, 22.44], [1.98, 0.34, 22.44], [4.54, 2.98, 22.69], [2.87, 7.0, 22.69], [1.98, 5.63, 22.95], [5.43, 1.61, 22.95], [3.62, 3.07, 24.07], [3.8, 7.08, 24.07], [0.54, 1.98, 24.53], [6.94, 6.0, 24.52], [0.97, 3.61, 24.62], [6.5, 7.64, 24.48], [2.71, 4.87, 25.38], [4.82, 0.81, 25.33], [1.71, 1.13, 25.44], [5.74, 5.19, 25.42], [0.76, 6.09, 25.78], [6.7, 2.05, 25.78], [3.07, 6.66, 27.29], [4.45, 3.3, 26.78], [2.02, 3.72, 27.2], [5.51, 7.57, 27.01], [1.32, 0.11, 27.39], [6.45, 4.06, 27.26], [3.19, 1.3, 27.63], [5.14, 5.42, 28.49], [3.28, 2.96, 28.05], [4.52, 7.0, 28.28], [0.86, 1.99, 28.81], [5.76, 2.6, 29.03], [6.91, 1.57, 29.7], [6.73, 8.02, 29.34], [6.98, 1.94, 31.27], [6.93, 7.75, 56.5], [0.99, 5.07, 55.52], [4.55, 4.71, 55.07], [2.35, 2.07, 55.1], [6.11, 2.97, 54.71], [0.8, 0.31, 54.61], [4.74, 0.12, 53.95], [3.23, 5.29, 53.19], [6.91, 5.79, 52.66], [0.99, 2.97, 52.06], [4.65, 2.68, 51.39], [2.4, 0.13, 51.28], [6.1, 0.84, 50.94], [0.92, 6.34, 50.85], [4.68, 6.01, 50.19], [3.24, 3.2, 49.55], [6.95, 3.79, 49.0], [0.98, 0.98, 48.35], [4.64, 0.64, 47.7], [2.39, 6.15, 47.6], [6.1, 6.85, 47.23], [0.92, 4.33, 47.14], [4.68, 3.99, 46.49], [3.24, 1.18, 45.85], [6.95, 1.77, 45.3], [0.98, 6.99, 44.65], [4.64, 6.65, 44.0], [2.39, 4.13, 43.9], [6.1, 4.84, 43.53], [0.92, 2.32, 43.44], [4.68, 1.98, 42.78], [3.24, 7.2, 42.14], [6.95, 7.79, 41.59], [0.98, 4.98, 40.94], [4.64, 4.64, 40.29], [2.39, 2.12, 40.19], [6.1, 2.82, 39.82], [0.92, 0.3, 39.73], [4.68, 7.99, 39.08], [3.24, 5.18, 38.44], [6.95, 5.77, 37.89], [0.98, 2.96, 37.24], [4.64, 2.63, 36.59], [2.39, 0.06, 36.48], [6.09, 0.8, 36.14], [0.94, 6.27, 36.03], [4.67, 5.94, 35.38], [3.22, 3.12, 34.74], [6.98, 3.71, 34.24], [0.96, 0.82, 33.49], [4.48, 0.55, 32.89], [2.44, 6.0, 32.71], [6.0, 6.84, 32.41], [0.93, 4.25, 32.36], [4.8, 3.79, 31.86], [3.18, 1.08, 30.96]], "largest_force_eV_per_A": 0.037}, "notes_on_the_results": {"warnings": ["Bi₂Se₃O₁₀'s bare levels, and so the dipole, are those of its partly filled plane, and may be far from a real surface's. So may the line-up, where the crystals hardly bond.", "The joined cell has rearranged, moving an atom of O in Bi₂Se₃O₁₀ by 1.5 Å, and another search could end elsewhere.", "Alone, the slab of Bi₂Se₃O₁₀ has rearranged, moving an atom of O by 1.4 Å. Its bare levels are that slab's, and the work is measured against it.", "The comparison with measurements had no search of the whole zone, and took every spin–orbit shift from r²SCAN, so it doesn't test how the edges of Bi₂Se₃O₁₀ are found here."]}, "run_times": ["structure search with the learned potential PET-MAD and D3 (146 atoms): 661 s on 16 vCPUs (AMD EPYC).", "r²SCAN+rVV10 potentials and edges of a bulk crystal in our DFT code, 2 runs (8 to 30 atoms): 6 to 12 s each on 16 vCPUs (AMD EPYC).", "HSE06 band edges of a bulk crystal in our DFT code (30 atoms): 10 s on 60 vCPUs (AMD EPYC).", "HSE06 band edges of a bulk crystal in our DFT code (8 atoms): 23 s on 16 vCPUs (AMD EPYC).", "r²SCAN+rVV10 relaxation of a slab in our DFT code, 3 runs (56 to 146 atoms): 85 to 393 s each on 16 vCPUs (AMD EPYC, Intel Xeon).", "r²SCAN+rVV10 single point of a slab in our DFT code, 3 runs (56 to 146 atoms): 71 to 583 s each on 16 vCPUs (AMD EPYC).", "HSE06 band edges of Bi₂Se₃O₁₀, at listed points and over the zone, in our DFT code (30 atoms): 31 s on 16 vCPUs (Intel Xeon).", "HSE06 band edges of Bi₂Se₃O₁₀ over the zone, without and with spin–orbit coupling, each started from r²SCAN, in our DFT code (30 atoms): 659 s on 16 vCPUs (Intel Xeon).", "HSE06 band edges of BaSe₃, at listed points and over the zone, in our DFT code (8 atoms): 22 s on 16 vCPUs (Intel Xeon)."]}